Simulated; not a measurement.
{"formula": "As6O13", "space_group": "P2_1/m", "property": "band gap", "method": {"name": "HSE06, without phonons or spin–orbit coupling, but for the values that name the coupling", "program": "dft", "known_error": "In our tests on 150 semiconductors to which it gave 1 to 4 eV, HSE06 missed the measured gap by 0.3 eV on average, and was up to about 1 eV too narrow in ionic ones."}, "notes": ["Coordinates of k are in the reciprocal axes of the conventional cell."], "values": {"band_gap_eV": 2.94, "gap_type": "indirect", "valence_top_at": "zone-boundary point k = (0.5, 0.5, 0)", "conduction_bottom_at": "Γ", "least_direct_gap_eV": 3.04, "least_direct_gap_at": "Γ", "band_gap_with_spin_orbit_eV": 2.94}, "structure": {"cell": {"a": 6.753, "b": 6.787, "c": 9.42, "beta": 91.31}, "sites": [["As", "2a", 0, 0, 0], ["As", "2b", 0.5, 0, 0], ["As", "2c", 0, 0, 0.5], ["As", "2e", 0.2259, 0.25, 0.2766], ["As", "2e", 0.2496, 0.25, 0.7441], ["As", "2e", 0.734, 0.25, 0.7452], ["O", "2e", 0.0162, 0.25, 0.4195], ["O", "2e", 0.0439, 0.25, 0.1382], ["O", "2e", 0.4923, 0.25, 0.6767], ["O", "2e", 0.5069, 0.25, 0.0712], ["O", "2e", 0.9899, 0.25, 0.8321], ["O", "4f", 0.1877, 0.0509, 0.6278], ["O", "4f", 0.1959, 0.5523, 0.3731], ["O", "4f", 0.2883, 0.0562, 0.8815], ["O", "4f", 0.3058, 0.5516, 0.1276]], "relaxed_in": "r²SCAN", "starting_structure": "a guess, made by putting other elements into another crystal's structure, and relaxing or resizing it with learned potentials"}, "ground_state": {"method": "r²SCAN", "program": "dft", "energy_above_hull_meV_per_atom": 166, "band_gap_eV": 1.81, "magnetic_order": "none"}, "notes_on_the_results": {"notes": ["Spin–orbit coupling doesn't change the gap in r²SCAN on this structure, and so is taken not to change HSE06's."]}, "run_times": {"this_property": ["HSE06 single point with band energies (38 atoms, 24 k-points, bands at 5 k-points): 99 s on 16 vCPUs (Intel Xeon).", "r²SCAN+SOC single point with band energies (38 atoms, 24 k-points, with a search for the band edges over many further k-points): 57 s on 16 vCPUs (Intel Xeon).", "Together these used 42 vCPU-minutes.", "Of these, the runs added for a study of the band edges with spin–orbit coupling (methods run: r²SCAN+SOC) used 15 vCPU-minutes.", "A calculation may also rest on runs that weren't added for it."]}}